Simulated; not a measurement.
{"property": "wetting of a surface by a metal: the energies of its first pseudomorphic layers", "metal": "Os", "substrate": "Nb(110)", "series": ["Whole layers on Nb(110), by the metal", "Whole layers of Os, by the substrate"], "slab": "The slab was cut from the bulk crystal, and its lowest 2 atoms are held. Its cell has 8 atoms.", "method": "Plane-wave PAW DFT, with a dipole correction, a 17×15 k-mesh and 0.15 eV of Gaussian smearing, from which the energies are extrapolated to none. r²SCAN+rVV10 (cutoff 570 eV) chose the structures. PBEsol (420 eV), rev-vdW-DF2 (420 eV) and RPBE (420 eV) relaxed those again wherever they give a value, with no wider search. Each of these has its own lattice constant. In the DFT code each final energy had a search for lower electronic states with collinear spins, which doesn't try every magnetic order. There is no spin–orbit, zero-point or thermal term, and no vibrations were calculated. The free atom is in each method's lowest state, which needn't be the real atom's.", "search": "Each layer has one atom in the face's smallest cell. It was relaxed from each deep hollow of the best stack so far. Each method then relaxed the best again from a shifted start with no symmetry, while the other places may be saddles. The buried layer began as the first, with its atom and the substrate's top one swapped. The face's smallest cell allows nothing with a longer period, such as a slightly denser or looser layer, a dislocation, a ripple, or an alloy or antiferromagnetic order within a layer, any of which could lie lower. The clean face is unreconstructed too, which favours wetting where the real one reconstructs.", "definitions": "A layer's energy is the best stack's with it less the best without it, for each atom, over the unstrained bulk metal. If the first is negative, a whole layer is lower than large islands on this bare surface, so the metal wets it in equilibrium. If it's positive, this pseudomorphic layer alone doesn't wet.", "known_errors": "This method missed our own mark against measurements. In r²SCAN+rVV10 the first layer's sign gave the observed growth in 29 of 35 pairs, and wrongly said 'wets' in 1 and 'does not wet' in 5, while guessing that metals alone are wetted gets 29. Most of the latter misses are cobalt's. Real growth needn't be in equilibrium, and no nitride or carbide was among those pairs. On twelve of their own faces, metals' layers, which should be zero, were within 0.04 eV of it (about 1% of their cohesive energies). The smallest cell can hold a layer that isn't stable. Growing a stack layer by layer can miss a lower one. ", "layers'_energies_over_the_bulk_metal_eV": {"layer 1": {"r²SCAN+rVV10": 0.47, "PBEsol": 0.49, "rev-vdW-DF2": 0.41, "RPBE": 0.35}, "layer 2": {"r²SCAN+rVV10": 0.94, "PBEsol": 0.85, "rev-vdW-DF2": 0.83, "RPBE": 0.85}, "layer 3": {"r²SCAN+rVV10": 0.59, "PBEsol": 0.55, "rev-vdW-DF2": 0.51, "RPBE": 0.53}}, "agreement_on_the_sign": {"layer 1": "all 4 methods agree", "layer 2": "all 4 methods agree", "layer 3": "all 4 methods agree"}, "first_layer's_change_of_the_surface_energy_J_per_m2": {"r²SCAN+rVV10": 0.98, "PBEsol": 1.04, "rev-vdW-DF2": 0.86, "RPBE": 0.71}, "first_layer's_binding_against_free_atoms_eV": {"r²SCAN+rVV10": 8.09, "PBEsol": 8.97, "rev-vdW-DF2": 8.3, "RPBE": 7.25}, "first_layer_buried_under_the_substrate's_top_layer_over_lying_on_it_eV": {"r²SCAN+rVV10": -0.4, "PBEsol": -0.35, "rev-vdW-DF2": -0.31, "RPBE": -0.26}, "free_atom's_unpaired_electrons": {"r²SCAN+rVV10": 4.0, "PBEsol": 4.0, "rev-vdW-DF2": 4.0, "RPBE": 4.0}, "bulk_metal_cohesive_energy_eV": {"r²SCAN+rVV10": 8.56, "PBEsol": 9.46, "rev-vdW-DF2": 8.71, "RPBE": 7.59}, "in_r²SCAN+rVV10": {"surface_cell_ang": [[2.852, 0.0], [1.902, 2.689]], "bulk_metal": "hcp, with a = 2.731 Å and c = 4.309 Å", "principal_strains_of_the_layers_percent": {"against its own hcp (0001)": [20.6, -1.5], "against bcc (110) at the same volume per atom": [8.7, 8.7]}, "clean_slab": {"work_function_eV": 4.68}, "with 1 layer": {"neighbours_beneath_from_the_first_layer_up": ["2 Nb at 2.56 Å, and straight above Nb at a depth of 4.33 Å"], "bader_charges_from_the_first_layer_up_e": [-0.6], "Hirshfeld_moments_from_the_first_layer_up_muB": [0.0], "top_layer's_d_band_centre_within_-10_to_8_eV_of_the_Fermi_level_eV": -1.45, "work_function_eV": 4.61, "atoms_ang": ["Nb 0.000 0.000 2.000", "Nb 0.951 1.345 4.329", "Nb 0.000 0.000 6.651", "Nb 0.950 1.345 8.975", "Nb -0.001 0.001 11.305", "Nb 0.950 1.346 13.630", "Nb -0.001 0.002 15.956", "Nb 0.949 1.346 18.323", "Os 1.900 2.691 20.282"]}, "with 2 layers": {"neighbours_beneath_from_the_first_layer_up": ["2 Nb at 2.67 Å and 1 Nb at 3.07 Å", "1 Os at 2.54 Å, 1 Os at 2.60 Å and 1 Os at 2.61 Å"], "bader_charges_from_the_first_layer_up_e": [-0.38, -0.11], "Hirshfeld_moments_from_the_first_layer_up_muB": [0.0, 0.0], "top_layer's_d_band_centre_within_-10_to_8_eV_of_the_Fermi_level_eV": -1.56, "work_function_eV": 5.02, "atoms_ang": ["Nb 0.000 0.000 2.000", "Nb 0.951 1.345 4.329", "Nb 0.003 0.001 6.653", "Nb 0.961 1.346 8.974", "Nb 0.018 0.003 11.302", "Nb 0.975 1.347 13.629", "Nb 0.024 0.004 15.944", "Nb 0.917 1.390 18.293", "Os 1.790 2.790 20.398", "Os 3.274 3.756 22.307"]}, "with 3 layers": {"neighbours_beneath_from_the_first_layer_up": ["2 Nb at 2.68 Å and 1 Nb at 3.13 Å, and straight above Nb at a depth of 4.43 Å", "1 Os at 2.63 Å and 2 Os at 2.68 Å", "1 Os at 2.55 Å and 2 Os at 2.59 Å, and straight above Os at a depth of 3.92 Å"], "top_layer's_other_places_over_this_one_eV": {"2 Os at 2.56 Å and 1 Os at 2.62 Å": 0.41}, "bader_charges_from_the_first_layer_up_e": [-0.51, 0.11, -0.09], "Hirshfeld_moments_from_the_first_layer_up_muB": [0.04, 0.02, 0.47], "top_layer's_d_band_centre_within_-10_to_8_eV_of_the_Fermi_level_eV": -1.51, "work_function_eV": 5.05, "atoms_ang": ["Nb 0.000 0.000 2.000", "Nb 0.951 1.345 4.329", "Nb 0.001 -0.001 6.652", "Nb 0.954 1.342 8.977", "Nb 0.007 -0.004 11.308", "Nb 0.955 1.342 13.629", "Nb 0.003 -0.003 15.964", "Nb 0.913 1.371 18.280", "Os 1.847 2.727 20.392", "Os 3.323 3.701 22.407", "Os 6.614 5.408 24.309"]}, "with the buried layer": {"top_atoms_ang": ["Nb 0.948 1.341 13.619", "Nb -0.004 -0.005 15.950", "Os 0.946 1.340 18.068", "Nb 1.897 2.684 20.083"]}}, "run_times": ["r²SCAN+rVV10 relaxation of a bulk metal in the DFT code, 2 runs (1 to 2 atoms): 10 to 18 s each on 8 vCPUs (AMD EPYC).", "r²SCAN+rVV10 relaxation of a clean slab (8 atoms): 112 s on 16 vCPUs (AMD EPYC).", "r²SCAN+rVV10 relaxation of whole layers, with the search for lower states, in the DFT code, 9 runs (9 to 11 atoms): 455 to 2,790 s each on 8 vCPUs (AMD EPYC, Intel Xeon).", "r²SCAN+rVV10 relaxation of whole layers from a shifted start, with no symmetry, in the DFT code, 4 runs (9 to 11 atoms): 136 to 559 s each on 8 vCPUs (AMD EPYC).", "PBEsol relaxation of a bulk metal in the DFT code, 2 runs (1 to 2 atoms): 8 to 9 s each on 8 vCPUs (AMD EPYC).", "PBEsol relaxation of a clean slab (8 atoms): 14 s on 16 vCPUs (AMD EPYC).", "PBEsol relaxation of whole layers, with the search for lower states, in the DFT code, 4 runs (9 to 11 atoms): 145 to 318 s each on 8 vCPUs (AMD EPYC, Intel Xeon).", "PBEsol relaxation of whole layers from a shifted start, with no symmetry, in the DFT code, 4 runs (9 to 11 atoms): 46 to 139 s each on 8 vCPUs (AMD EPYC).", "rev-vdW-DF2 relaxation of a bulk metal in the DFT code, 2 runs (1 to 2 atoms): 9 to 17 s each on 8 vCPUs (AMD EPYC).", "rev-vdW-DF2 relaxation of a clean slab (8 atoms): 19 s on 16 vCPUs (AMD EPYC).", "rev-vdW-DF2 relaxation of whole layers, with the search for lower states, in the DFT code, 4 runs (9 to 11 atoms): 154 to 346 s each on 8 vCPUs (AMD EPYC).", "rev-vdW-DF2 relaxation of whole layers from a shifted start, with no symmetry, in the DFT code, 4 runs (9 to 11 atoms): 63 to 136 s each on 8 vCPUs (AMD EPYC).", "RPBE relaxation of a bulk metal in the DFT code, 2 runs (1 to 2 atoms): 8 to 9 s each on 8 vCPUs (AMD EPYC).", "RPBE relaxation of a clean slab (8 atoms): 16 s on 16 vCPUs (AMD EPYC).", "RPBE relaxation of whole layers, with the search for lower states, in the DFT code, 4 runs (9 to 11 atoms): 131 to 356 s each on 8 vCPUs (AMD EPYC, Intel Xeon).", "RPBE relaxation of whole layers from a shifted start, with no symmetry, in the DFT code, 4 runs (9 to 11 atoms): 80 to 193 s each on 8 vCPUs (AMD EPYC).", "r²SCAN+rVV10 single point of a clean slab, with the search for lower states, in the DFT code (8 atoms): 173 s on 16 vCPUs (AMD EPYC).", "r²SCAN+rVV10 states of a free atom in the DFT code (1 atoms): 363 s on 8 vCPUs (AMD EPYC).", "PBEsol single point of a clean slab, with the search for lower states, in the DFT code (8 atoms): 44 s on 16 vCPUs (AMD EPYC).", "PBEsol states of a free atom in the DFT code (1 atoms): 23 s on 8 vCPUs (AMD EPYC).", "rev-vdW-DF2 single point of a clean slab, with the search for lower states, in the DFT code (8 atoms): 45 s on 16 vCPUs (AMD EPYC).", "rev-vdW-DF2 states of a free atom in the DFT code (1 atoms): 43 s on 8 vCPUs (AMD EPYC).", "RPBE single point of a clean slab, with the search for lower states, in the DFT code (8 atoms): 42 s on 16 vCPUs (AMD EPYC).", "RPBE states of a free atom in the DFT code (1 atoms): 55 s on 8 vCPUs (AMD EPYC)."]}